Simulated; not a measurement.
{"title": "Diffusion of W through ordered TiAlN₂, as an interstitial", "series": ["Guests in ordered TiAlN₂, between the sites", "W in conducting nitrides, between the sites"], "method": "Plane-wave PAW DFT in our DFT code, in a neutral periodic cell of the ideal crystal, of fixed size, at 0 K, with no zero-point energy or spin–orbit coupling. The learned potential PET-OMat-S 1.0 proposed starting structures, and gives none of the values. r²SCAN relaxed them with quicker settings: a 2×2×2 k-mesh, a smearing of 0.2 eV, coarser grids, larger cores for a host's late metals, and plane waves that fade out around 390 eV. r²SCAN's energies are single points at those structures, on a 6×6×6 mesh (interpolated from a coarser one) with that cutoff at 510 eV and a search for lower electronic and magnetic states, and are extrapolated from a smearing of 0.1 eV to none. PBEsol, RPBE and optB86b-vdW gave single points on the coarse mesh, with spin only where r²SCAN has moments and with those structures stretched to each one's own lattice, and take r²SCAN's correction for the mesh. ", "search": "The potential found 35 forms and tried 157 paths between them. r²SCAN then made 43 relaxations, screened the saddles that could matter by single points, and made 30 climbing-image elastic bands, from bent starts. No saddle's vibrations were calculated. The search lets the guest push out a host atom that stays near, but adds no other defect to the ideal crystal. This is diffusion through the perfect lattice, while in a real film grain boundaries are often much faster.", "definitions": "The migration barrier is the highest saddle of the lowest path found on which the guest can travel without end, over the defect's lowest form. The highest saddle over the guest's own element is the solution energy plus the barrier. The guest comes from body-centred cubic W. A relaxation volume is by how much the defect would swell the crystal at a fixed shape (which the bulk modulus also assumes), and directions are on the conventional cell's three axes.", "known_errors": "Interstitials' barriers in compounds haven't been checked against measurements. In tests, a final mesh 1.6 times as dense moved 9 barriers by 0.01 eV on average (0.4% of their size, and 0.03 eV at most), and 21 vacancies' formation energies by 0.03 eV on average (1.4% of their size, and 0.13 eV at most). Cells of twice the size moved 14 barriers by 0.09 eV on average (3.0% of their size, and 0.39 eV at most), and 12 vacancies' formation energies by 0.07 eV on average (2.3% of their size, and 0.29 eV at most). VASP in our DFT code's place moved 7 barriers by 0.01 eV on average (0.3% of their size, and 0.02 eV at most), and 4 vacancies' formation energies by 0.01 eV on average (0.3% of their size, and 0.02 eV at most). The search can miss a lower path or form. Of 53 routes that a test searched again, twice as hard and with other potentials, 4 ended with a saddle or a resting form over 0.1 eV lower, and 2 with one that much higher, by up to 23% of the barrier. ", "host": {"name": "ordered TiAlN₂", "structure": "rock salt with its two metals in the γ-LiFeO₂ order, as a model of the random alloy", "space_group": "I4_1/amd (141)", "r²SCAN lattice constants, Å": [4.155, 4.155, 8.316], "r²SCAN bulk modulus, GPa": 278, "supercell": "128 sites, at least 11.75 Å from their images", "formation energy, eV per atom": {"r²SCAN": -1.56, "PBEsol": -1.51, "RPBE": -1.14, "optB86b-vdW": -1.54}, "r²SCAN mean Bader charges, e": {"Ti": 1.85, "Al": 2.54, "N": -2.19}}, "values": {"migration barrier, eV": {"r²SCAN": 1.99, "PBEsol": 2.3, "RPBE": 1.79, "optB86b-vdW": 2.11}, "solution energy, eV": {"r²SCAN": 10.84, "PBEsol": 10.07, "RPBE": 9.83, "optB86b-vdW": 10.02}, "highest saddle over the guest's own element, eV": {"r²SCAN": 12.83, "PBEsol": 12.37, "RPBE": 11.62, "optB86b-vdW": 12.13}, "directions": "That barrier is for travel along [1 0 0] or any equivalent. No way in all three dimensions was established.", "with the guest never resting on a host atom's site": {"lowest such form over the lowest of all, eV": {"r²SCAN": 1.58, "PBEsol": 1.86, "RPBE": 1.44, "optB86b-vdW": 1.71}, "migration barrier from that form, eV": {"r²SCAN": 1.46, "PBEsol": 1.25, "RPBE": 1.32, "optB86b-vdW": 1.28}}, "agreement": "r²SCAN, PBEsol, RPBE and optB86b-vdW put the migration barrier from 1.79 to 2.30 eV, a spread of 26% of r²SCAN's value."}, "rates": {"about": "Each is log₁₀ of a rate in s⁻¹, as ν exp(−E/kT) with that functional's energy. ν is 3.2 THz, the frequency in a sine-shaped well of the limiting hop's r²SCAN height, length and mass. That leaves out the entropy and the number of equivalent hops, which can add two or more decades, and an error of 0.1 eV is 0.75 decades at 400 °C.", "one interstitial's passages over the highest saddle": {"100 °C": {"r²SCAN": -14.4, "PBEsol": -18.6, "RPBE": -11.7, "optB86b-vdW": -16.0}, "400 °C": {"r²SCAN": -2.4, "PBEsol": -4.7, "RPBE": -0.9, "optB86b-vdW": -3.3}, "800 °C": {"r²SCAN": 3.2, "PBEsol": 1.7, "RPBE": 4.1, "optB86b-vdW": 2.6}}}, "the lowest form, in r²SCAN": {"form": "The guest is on a site of Al, 0.01 Å from its centre. An atom of Al (3.5 Å from the guest) lies off the sites, 1.78 Å from an atom of N.", "guest's nearest atoms' distances, Å": {"N": [2.11, 2.16, 2.17, 2.18, 2.19, 2.2]}, "guest's Bader charge, e": 1.51, "guest's Bader volume, Å³": 11.9, "guest's moment, μB": 0.01, "relaxation volume, Å³": 24.0, "atoms around the guest (x y z from it, Å)": "N -0.01 0.01 -2.11; N 0.08 -0.09 2.15; N 2.17 -0.01 0.13; N 0.00 2.18 -0.16; N -0.02 -2.18 -0.25; N -2.19 0.01 0.14; Ti 0.24 -2.21 1.75; Ti 0.01 2.02 1.98; Ti -2.05 -0.01 -2.00; Ti 2.04 0.01 -2.03; Ti 2.03 2.04 0.00; Ti -2.06 -2.04 -0.02; Ti -2.04 2.08 -0.04; Ti 2.05 -2.07 -0.01; Al 0.00 2.11 -2.12; Al 2.16 -0.01 2.11; Al 0.00 -2.13 -2.15; Al -2.43 0.32 1.97"}, "the highest saddle, in r²SCAN": {"on a hop in which": "the guest moves 1.64 Å, an atom of Al moves 1.54 Å and an atom of Al moves 1.0 Å", "guest's nearest atoms' distances, Å": {"N": [1.94, 1.94, 2.31, 2.31], "Al": [2.27, 2.27], "Ti": [2.4, 2.4]}, "guest's Bader charge, e": -0.21, "guest's Bader volume, Å³": 15.8, "guest's moment, μB": 0.0, "relaxation volume, Å³": 30.9, "atoms around the guest (x y z from it, Å)": "N -0.41 1.52 -1.13; N -0.41 -1.52 1.13; Al -0.86 -1.54 -1.44; Al -0.86 1.54 1.44; N 1.73 -1.05 -1.11; N 1.73 1.05 1.11; Ti 1.73 1.17 -1.17; Ti 1.73 -1.17 1.17; Ti -2.40 0.96 -0.97; Ti -2.40 -0.96 0.97; N -2.70 -1.17 -1.22; N -2.70 1.17 1.22; Ti -0.46 0.98 -3.05; Ti -0.46 -0.99 3.06; N -0.47 -1.11 -3.17; N -0.47 1.11 3.17; N -0.50 3.28 0.99; N -0.50 -3.28 -0.99"}, "path": {"about": "Energies here are r²SCAN's with the quicker settings, over form A, which is the lowest with the final ones. These hops can be repeated without end, and each round advances the guest by 2.08 Å along [1 0 0] on average.", "forms": {"A": {"energy, eV": 0.0, "form": "The guest is on a site of Al, 0.01 Å from its centre. An atom of Al (3.5 Å from the guest) lies off the sites, 1.78 Å from an atom of N."}, "B": {"energy, eV": 0.74, "form": "The guest is on a site of Al, 0.41 Å from its centre. An atom of Al (2.3 Å from the guest) lies off the sites, 1.79 Å from an atom of N."}, "C": {"energy, eV": 0.93, "form": "The guest is on a site of Al, 0.04 Å from its centre. Empty or shared site: Al (2.9 Å from the guest). An atom of Al (2.7 Å from the guest) lies off the sites, 1.75 Å from an atom of N. An atom of Al (3.6 Å from the guest) lies off the sites, 1.76 Å from an atom of N."}, "D": {"energy, eV": 1.26, "form": "The guest is on a site of Al, 0.05 Å from its centre. Empty or shared site: Al (3.0 Å from the guest). An atom of Al (3.2 Å from the guest) lies off the sites, 1.72 Å from an atom of N. An atom of Al (3.2 Å from the guest) lies off the sites, 1.74 Å from an atom of N."}, "E": {"energy, eV": 1.6, "form": "The guest lies off the sites, 1.11 Å from the nearest. Empty or shared site: Al (1.1 Å from the guest). An atom of Al (2.2 Å from the guest) lies off the sites, 1.8 Å from an atom of N."}}, "hops": [{"from": "B", "to": "C", "in which": "an atom of Al moves 1.21 Å", "top, eV": 1.44}, {"from": "C", "to": "A", "in which": "an atom of Al moves 1.1 Å", "top, eV": 1.04}, {"from": "A", "to": "D", "in which": "an atom of Al moves 1.14 Å", "top, eV": 1.4}, {"from": "D", "to": "A", "in which": "an atom of Al moves 1.14 Å", "top, eV": 1.4}, {"from": "A", "to": "C", "in which": "an atom of Al moves 1.1 Å", "top, eV": 1.04}, {"from": "C", "to": "B", "in which": "an atom of Al moves 1.21 Å", "top, eV": 1.44}, {"from": "B", "to": "E", "in which": "the guest moves 1.64 Å, an atom of Al moves 1.54 Å and an atom of Al moves 1.0 Å", "top, eV": 1.99}, {"from": "E", "to": "B", "in which": "an atom of Al moves 0.8 Å and the guest moves 0.76 Å", "top, eV": 1.68}]}, "run_times": ["r²SCAN relaxation of the perfect supercell, in our DFT code (128 atoms): 61 s on 16 vCPUs (AMD EPYC).", "r²SCAN single points at the full cutoff, on the fine mesh with a search for lower electronic states, and on the coarse mesh, in our DFT code, 6 runs (128 to 129 atoms): 847 to 2,486 s each on 16 vCPUs (AMD EPYC).", "single points in PBEsol, RPBE, optB86b-vdW, in our DFT code, 2 runs (128 to 129 atoms): 77 to 1,731 s each on 8 vCPUs (AMD EPYC, Intel Xeon).", "relaxations of a reference crystal or molecule in each functional, in our DFT code, 10 runs (1 to 8 atoms): 4 to 107 s each on 8 vCPUs (AMD EPYC).", "a search for forms and paths with the learned potential PET-OMat-S 1.0, which only proposes structures (129 atoms): 2,768 s on 8 vCPUs (AMD EPYC).", "a stretch of the search for the lowest path, which is many r²SCAN relaxations and elastic bands, in our DFT code, 7 runs (129 atoms): 3 to 4,186 s each on 16 vCPUs (AMD EPYC, Intel Xeon).", "single points in HSE06, in our DFT code (129 atoms): 242 s on one H200."]}